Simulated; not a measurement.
{"property": "segregation of a dopant, solute or vacancy to a planar fault", "host": "NiAl", "host_structure": "B2", "fault": "antiphase boundary on (1 1 2), with a shift of 1/2[1 1 -1]", "guest": "Si on a site of Ni", "series": ["Guests on sites of Ni at the antiphase boundary on (1 1 2), with a shift of 1/2[1 1 -1] in B2 NiAl"], "definition": "A segregation energy is that of the cell with the guest at a site, less that with it at the reference, 12.3 Å from the fault's middle. A negative one means that the fault binds the guest.", "method": "r²SCAN, with plane waves and PAW, in a fixed periodic cell of 168 sites, in which the faults lie 25 Å apart and the guest 8.1 Å from its images. The learned potential PET-MAD, which knows no charge, relaxed 15 starts, with the guest or its neighbours pushed off each site. r²SCAN relaxed every atom, from each ideal site and from a form off it, keeping each start's symmetry. The plane waves faded out smoothly about a cutoff of 480 eV, with Gaussian smearing of 0.2 eV, and energies are taken to zero width. It was relaxed on 3×3×1 k-points, and its energy is on 9×7×2. The DFT code's search for lower electronic states ran on each final structure, on the coarser mesh, and included magnetic ones. PBEsol and RPBE repeated the main sites as single points on r²SCAN's structures, at 360 and 360 eV. The structures were scaled by 0.999 for PBEsol and 1.018 for RPBE, which brings the pure host to that functional's own volume. There is no spin–orbit coupling, and no vibration or temperature. Neighbours are listed out to 3.03 Å, or to 1.22 times the nearest one's distance if that is more.", "known_errors": "These segregation energies haven't been checked against measurements. Wider or longer cells, or denser k-meshes, moved the energies of ten substitutional solutes in nonmagnetic elemental metals by 0.005 eV (5%) on average, and at most by 0.02. Larger cells weren't tried in compounds. A search with three times the starts and no symmetry changed one of 13 cases drawn at random, none of them an interstitial, by over 0.01 eV. That was Ni in TiN, by 0.06, which can leave its site in several directions. A metal's expansion is an estimate, corrected by the finer mesh's stress and a guessed stiffness, and can differ by 0.05 Å from its relaxed structure's.", "doubts": ["Some of these results are doubtful; see the notes after them."], "segregation_energy_on_the_site_nearest_the_fault's_middle_eV": {"r2SCAN": -1.208, "PBEsol": -1.2, "RPBE": -1.09}, "agreement": "The methods agree on the sign. They span 0.118, or 10% of their mean size.", "sites": [{"height_ang": -0.52, "segregation_energy_eV": {"r2SCAN": -1.208, "PBEsol": -1.2, "RPBE": -1.09}, "r2SCAN": {"without_the_guest": {"neighbours_ang": "2 Al at 2.458, 1 Al at 2.471, 1 Al at 2.496, 1 Ni at 2.552, 1 Al at 2.602, 2 Ni at 2.605, 2 Al at 2.738, 1 Ni at 2.805, 1 Al at 2.982", "bader_charge_e": -1.52}, "neighbours_ang": "1 Ni at 2.286, 2 Ni at 2.318, 1 Al at 2.564, 2 Al at 2.612, 1 Al at 2.625, 1 Ni at 2.752, 2 Al at 2.814, 1 Al at 2.840, 1 Al at 2.856", "move_off_the_site_ang": 0.18, "segregation_on_the_coarser_mesh_eV": -1.221}}, {"height_ang": -1.81, "segregation_energy_eV": {"r2SCAN": -0.49, "PBEsol": -0.52, "RPBE": -0.501}, "r2SCAN": {"without_the_guest": {"neighbours_ang": "3 Al at 2.423, 1 Al at 2.448, 2 Al at 2.476, 1 Al at 2.513, 1 Ni at 2.552, 2 Ni at 2.800, 1 Ni at 2.851", "bader_charge_e": -1.92}, "neighbours_ang": "1 Ni at 2.281, 2 Al at 2.524, 1 Al at 2.539, 2 Ni at 2.544, 2 Al at 2.590, 2 Al at 2.614, 1 Ni at 2.980", "move_off_the_site_ang": 0.18, "bader_charge_e": -1.43, "segregation_on_the_coarser_mesh_eV": -0.513}}, {"height_ang": -2.9, "segregation_energy_eV": {"r2SCAN": -0.248}, "r2SCAN": {"without_the_guest": {"neighbours_ang": "1 Al at 2.462, 1 Al at 2.468, 2 Al at 2.483, 3 Al at 2.491, 1 Al at 2.513, 2 Ni at 2.800, 1 Ni at 2.805, 1 Ni at 2.880, 2 Ni at 2.900", "bader_charge_e": -1.84}, "neighbours_ang": "1 Ni at 2.363, 2 Ni at 2.498, 1 Al at 2.502, 1 Al at 2.532, 1 Al at 2.579, 2 Al at 2.585, 2 Al at 2.662, 1 Al at 2.794", "move_off_the_site_ang": 0.31, "bader_charge_e": -1.45, "segregation_on_the_coarser_mesh_eV": -0.257}}, {"height_ang": -11.11, "segregation_energy_eV": {"r2SCAN": -0.01}, "r2SCAN": {"without_the_guest": {"neighbours_ang": "6 Al at 2.479, 2 Al at 2.482, 5 Ni at 2.864, 1 Ni at 2.869", "bader_charge_e": -1.94}, "neighbours_ang": "2 Al at 2.558, 3 Al at 2.571, 2 Al at 2.576, 1 Al at 2.581, 3 Ni at 2.818, 2 Ni at 2.827, 1 Ni at 2.844", "move_off_the_site_ang": 0.01, "bader_charge_e": -1.8, "segregation_on_the_coarser_mesh_eV": -0.02}}, {"height_ang": -12.29, "role": "the reference", "stands_at_eV": 0.0, "r2SCAN": {"without_the_guest": {"neighbours_ang": "8 Al at 2.480, 6 Ni at 2.864", "bader_charge_e": -1.94}, "neighbours_ang": "2 Al at 2.557, 6 Al at 2.574, 6 Ni at 2.824", "move_off_the_site_ang": 0.0, "bader_charge_e": -1.8}}], "relaxation_volume_at_the_reference_from_the_cell's_pressure_r2SCAN_ang3": 4.4, "clean_fault_r2SCAN": {"energy_mJ_per_m2": 826, "expansion_along_the_normal_ang": 0.14, "volume_for_each_site_ang3": 11.81}, "perfect_crystal_r2SCAN": {"space_group": "Pm-3m (221)", "unstrained_cell_to_which_the_indices_refer": {"a_ang": 2.864, "b_ang": 2.864, "c_ang": 2.864, "alpha": 90.0, "beta": 90.0, "gamma": 90.0}, "bulk_modulus_at_fixed_shape_and_sites_GPa": 176}, "structures_r2SCAN": {"about": "The atoms are those nearest the guest, in Å from it, with z along the fault's normal.", "cell_ang": [[8.1, 0.0, 0.0], [0.0, 9.921, 0.0], [-2.025, -2.5, 24.695]], "at_a_height_of_-0.52_ang": ["Si 0.000 0.000 0.000", "Ni -0.001 -0.787 2.146", "Ni 1.897 1.016 0.861", "Ni -1.898 1.014 0.862", "Al -0.002 2.543 -0.327", "Al 2.113 -0.548 -1.435", "Al -2.113 -0.547 -1.435", "Al -0.001 -2.615 -0.235", "Ni -0.001 -1.403 -2.367", "Al 2.115 -1.478 1.120", "Al -2.117 -1.479 1.119", "Al -0.001 1.036 -2.644", "Al -0.001 1.720 2.280", "Ni 2.025 1.930 -1.521", "Ni -2.028 1.930 -1.520", "Ni 2.006 -3.032 -1.462", "Ni -2.009 -3.032 -1.461", "Al 2.009 0.084 3.381", "Al -2.011 0.084 3.380", "Al -0.001 -3.304 2.277", "Ni 4.050 -0.093 -0.053", "Al 2.039 3.523 1.091", "Al -2.041 3.523 1.091", "Ni 2.015 0.198 -3.751", "Ni -2.016 0.197 -3.751", "Ni -0.001 3.502 -2.564", "Ni 2.012 -3.905 0.971", "Ni -2.014 -3.906 0.971"], "at_the_reference": ["Si 0.000 0.000 0.000", "Al 0.000 -2.557 -0.001", "Al 0.000 2.557 0.001", "Al -2.098 -0.862 -1.215", "Al -2.098 0.862 1.215", "Al 2.098 -0.862 -1.215", "Al 2.098 0.862 1.215", "Al 0.000 0.853 -2.432", "Al 0.000 -0.853 2.432", "Ni -2.001 1.620 -1.159", "Ni 2.001 -1.620 1.159", "Ni -2.001 -1.620 1.159", "Ni 2.001 1.620 -1.159", "Ni 0.000 -1.628 -2.310", "Ni 0.000 1.628 2.310", "Ni 0.000 3.301 -2.340", "Ni 0.000 -3.301 2.340", "Ni 4.050 0.000 0.000", "Ni -2.023 -3.311 -1.177", "Ni 2.023 3.311 1.177", "Ni -2.024 3.310 1.178", "Ni 2.024 -3.310 -1.178", "Ni -2.024 -0.011 -3.516", "Ni 2.024 0.011 3.516", "Ni -2.024 0.010 3.516", "Ni 2.024 -0.010 -3.516"]}, "notes_on_the_results": {"doubts": ["The guest made whole atomic planes slide, by up to 0.28 Å, which a lone guest couldn't do, so its energy there may be too low."]}, "run_times": ["r²SCAN relaxation of the perfect crystal, in the DFT code (2 atoms): 16 s on 8 vCPUs (AMD EPYC).", "a search of a boundary's structures on the learned potential PET-MAD (42 atoms): 54 s on 16 vCPUs (AMD EPYC).", "r²SCAN relaxation of a fault, with single points of it and of the perfect crystal, in the DFT code (42 atoms): 952 s on 16 vCPUs (AMD EPYC).", "a search of a guest's sites and forms on the learned potential PET-MAD (168 atoms): 73 s on 16 vCPUs (AMD EPYC).", "r²SCAN runs of the wide cell without a guest, in the DFT code, 2 runs (168 atoms): 656 to 805 s each on 16 vCPUs (Intel Xeon 6975P-C).", "r²SCAN relaxation and single point of a guest at one site, in the DFT code, 10 runs (168 atoms): 513 to 2,060 s each on 32 vCPUs (AMD EPYC, AMD EPYC 9755, Intel Xeon).", "PBEsol search for the perfect crystal's volume, in the DFT code (2 atoms): 5 s on 8 vCPUs (AMD EPYC).", "PBEsol single points on r²SCAN's structures, in the DFT code, 3 runs (168 atoms): 732 to 1,881 s each on 16 vCPUs (AMD EPYC 9755, Intel Xeon 6975P-C, Intel Xeon Platinum 8375C).", "RPBE search for the perfect crystal's volume, in the DFT code (2 atoms): 7 s on 8 vCPUs (AMD EPYC).", "RPBE single points on r²SCAN's structures, in the DFT code (168 atoms): 674 s on 16 vCPUs (Intel Xeon 6975P-C).", "RPBE single points on r²SCAN's structures, in the DFT code, 2 runs (168 atoms): 27 s each on one H100."]}